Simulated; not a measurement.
{"formula": "La2AgInSe5", "space_group": "Pnma", "property": "orbital make-up of the electronic states", "method": {"name": "r²SCAN+rVV10, with Löwdin's projections of the states", "program": "our DFT code", "known_error": "In our tests on 61 crystals, our DFT code and VASP agreed within 0.05 eV on a centre and 1 point on a share nine times in ten, but another choice of orbitals often changes a share by 10 to 60% of itself, and typically moves a centre by 0.1 eV, or by 0.3 for an early metal's d and 0.7 for a metal's p."}, "notes": ["Our DFT code projects the states on free atoms' orbitals, made orthogonal by Löwdin's method, and our own script averages over energy, so counts and shares are approximate.", "A shell's centre is the mean energy of the middle 80% of its filled states, over all its element's atoms, and its marks are the means around their 10% and 90% points. Its count includes its share of the bonds, so a formally empty shell has one too.", "Energies are from the valence-band top, and states are counted down to −12 eV, or −17 for La 5d, In 5s, In 5p and Se 4p. A shell may have gaps between its marks, so its centre is a mean and needn't be a level. Weight in a distant band can pull a mark far out, and the centre too.", "The shares of the highest filled and the lowest empty state are means over any states that are degenerate with them. Those within 0.3 eV can differ, since a flatter band nearby can outweigh that state.", "The rest of the states lies in shells that aren't named, such as most elements' outer s, or in no orbital, as between the atoms. Most metals' empty p shells aren't projected on, so their neighbours' counts and shares take in part of that weight.", "The d shell of La is wide enough to take in part of the neighbours' states, so its weight in the filled states can be too high.", "The f shell of La is empty in the free atom, so its count is mixed in from other states, and its weight in the filled states depends much on the projection.", "r²SCAN puts the empty f levels of La too low, so their share of the lowest empty states can be too high.", "These states are calculated without spin–orbit coupling, which would split In 5p and Se 4p.", "The remaining notes are on the crystal's structure and ground state.", "r²SCAN+rVV10 puts Cu's and Ag's filled d levels too high, so such a compound's gap is typically 0.6 to 1.1 eV too narrow, and can close."], "structure": {"cell": {"a": 12.002, "b": 4.167, "c": 18.152}, "sites": [["Ag", "4c", 0.0885, 0.25, 0.0057], ["La", "4c", 0.1357, 0.25, 0.4115], ["La", "4c", 0.4765, 0.25, 0.3135], ["In", "4c", 0.1912, 0.25, 0.6428], ["Se", "4c", 0.1852, 0.25, 0.8792], ["Se", "4c", 0.2454, 0.25, 0.23], ["Se", "4c", 0.3848, 0.25, 0.0378], ["Se", "4c", 0.3985, 0.25, 0.5923], ["Se", "4c", 0.4819, 0.25, 0.8099]], "relaxed_in": "r²SCAN+rVV10", "starting_structure": "a guess, made by putting other elements into another crystal's structure, and relaxing or resizing it with learned potentials"}, "values": {"filled_shells": {"Ag 4d": {"electrons_per_atom": 9.8, "centre_eV": -3.71, "lower_mark_eV": -4.7, "upper_mark_eV": -1.8}, "La 5d": {"electrons_per_atom": 1.8, "centre_eV": null, "lower_mark_eV": null, "upper_mark_eV": -1.1}, "La 4f": {"electrons_per_atom": 0.2, "centre_eV": -1.55, "lower_mark_eV": -3.4, "upper_mark_eV": -0.4}, "In 5s": {"electrons_per_atom": 1.0, "centre_eV": -5.83, "lower_mark_eV": -11.8, "upper_mark_eV": -3.0}, "In 5p": {"electrons_per_atom": 1.6, "centre_eV": null, "lower_mark_eV": null, "upper_mark_eV": -1.5}, "Se 4p": {"electrons_per_atom": 4.6, "centre_eV": -2.3, "lower_mark_eV": -4.7, "upper_mark_eV": -0.6}}, "shares_within_0.3_eV_of_the_valence_band_top_percent": {"Se 4p": 77, "Ag 4d": 11, "La 5d": 5, "La 4f": 3, "In 5p": 1, "the rest": 4}, "shares_within_0.3_eV_of_the_conduction_band_bottom_percent": {"La 5d": 35, "In 5s": 25, "Se 4p": 20, "La 4f": 6, "In 5p": 1, "the rest": 14}, "shares_of_the_highest_filled_state_percent": {"Se 4p": 77, "Ag 4d": 10, "La 5d": 3, "La 4f": 3, "In 5p": 1, "the rest": 4}, "shares_of_the_lowest_empty_state_percent": {"In 5s": 34, "Se 4p": 24, "La 5d": 15, "La 4f": 5, "Ag 4d": 1, "the rest": 21}}, "ground_state": {"method": "r²SCAN+rVV10", "program": "our DFT code", "energy_above_hull_meV_per_atom": 0, "magnetic_order": "none"}, "notes_on_the_results": {"notes": ["Part of La 5d lies far down, among the s bands, which pull its lower mark down to −11.1 eV, and can pull its centre too, which comes out at −3.26 eV, so neither is given as a value.", "Part of In 5p lies far down, among the s bands, which pull its lower mark down to −12.8 eV, and can pull its centre too, which comes out at −5.68 eV, so neither is given as a value."]}, "run_times": {"this_property": ["Our DFT code, r²SCAN+rVV10 single point with density of states (36 atoms, 54 k-points, 195-point k-mesh for the density of states): 2.4 min on 16 vCPUs (AMD EPYC)."]}}